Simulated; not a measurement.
{"material": "P6/mmm SrAg₅(11-21) on Pmc2₁ AlInN₂(010) [wurtzite (10-10)]", "family": "metals on semiconductors and insulators", "design": {"substrate": "AlInN2", "film": "SrAg5", "fit": 1}, "method": "One abrupt interface between two stoichiometric slabs in vacuum, at 0 K, with the film strained to the substrate. Indices are on the axes of each space group's standard setting. Each crystal was relaxed beforehand in r²SCAN+rVV10 in VASP. The learned potential PET-MAD ranked its faces and endings, and with D3 chose the arrangement, and but for magnetic metals and some other magnets set the film's thinning and inner displacements and each slab's far face, which DFT holds as they are. r²SCAN+rVV10 in our DFT code (PAW, 480 eV, dipole correction) relaxed up to 6 Å on each side of the interface, and the same atoms of each slab alone, for up to three pairs of endings. The values are those of the pair with the highest work of separation less the cost of its two cuts, which is the potential's less what the bare slabs gain in DFT. Band edges are those of the unstrained bulk crystals in HSE06, plus any spin–orbit shift from r²SCAN in VASP, lined up by the atoms' potentials in each slab's middle, and followed to the interface along any field there.", "check_against_measurements": {"summary": "The barriers were compared with published measurements on 249 pairs, whatever face was measured and with a pair's two barriers related by its measured gap, and were 0.45 eV off for electrons and 0.53 for holes (root mean square), with the largest misses on wide gaps. Their differences between two substrates under one metal beat predicting none, though for electrons only narrowly without the gaps of over 5 eV, but those between two metals on one substrate didn't: they were 0.44 eV off against 0.38, though 70% of those measured at 0.2 eV or more had the right sign. The works were compared with those of 62 pairs, mostly from liquid drops on ceramics or glass and then raised by 28% (the median by which the solid metals' calculated surface energies exceed their liquids' measured surface tensions), and were 0.76 J/m² too high on average, most of all on nitrides, SiC and diamond, and their differences were worse than predicting none (1.04 against 0.54 J/m²). The dipole is unchecked. Where two metals' barriers were calculated to differ by 0.65 eV or more, the measured difference was typically a third of that, so a ranking of metals is the calculation's, and may not hold in real contacts. The 25 electron barriers that were calculated at 0.6 eV or less, with 1.5 eV or more for holes, were 0.5 eV too low on average. About a fifth of the library was added after this comparison: most of its magnets, ordered alloys and semimetals, every crystal of over 24 atoms, and those with Pr, Nd or a noble gas. Eleven electron barriers with those metals, seven of them Cr's, were then 0.77 eV off, or 0.43 without Cr on BN, which was 2.2 eV too low. Three more were stopped unfinished.", "properties": {"electron barrier": {"bar": "missed, with an error in a change of substrate of 0.63 eV, against a bar of 0.40 and 1.31 for predicting no change", "least_change_taken_as_resolved": "0.65 eV"}, "hole barrier": {"bar": "missed, with an error in a change of substrate of 0.80 eV, against a bar of 0.40 and 1.71 for predicting no change", "least_change_taken_as_resolved": "0.8 eV"}}, "failed": {"a barrier's change between two metals on one substrate": "an error of 0.44 eV, against a bar of 0.40 and 0.38 for predicting no change", "work of separation": "an error in a change of 1.04 J/m², against a bar of 0.45 and 0.54 for predicting no change"}}, "known_limit": "Against measurements of liquid metals on crystals with a gap, this method's works of separation did worse than predicting no change. They are those of ideal, clean faces, and can be many times the measured ones, above all on diamond, SiC and nitrides.", "warnings": ["Under this face, AlInN₂'s ordered cell has planes with unlike shares of In and Al, where a random alloy's are alike. So its bare levels and the values belong to this ordering and ending, and needn't be the alloy's.", "AlInN₂ is a small ordered cell, which stands for a crystal whose mixed atoms are usually disordered. Its gap and band edges may differ from a random one's by a few tenths of an eV.", "Nothing tests how far the two crystals would react in time, or whether this interface could be grown. Other faces, endings or oxygen contents can give very different values."], "substrate": {"formula": "AlInN2", "space_group": "Pmc2_1", "lattice_lengths_A": [3.288, 5.762, 5.368], "face": "(010)", "cells_in_the_ending": 1, "outer_planes_before_relaxing": "InN, AlN at 1.0 Å, AlN at 2.7 Å", "on_the_relaxed_bare_face": "each element's outermost atom lies at a depth of 0.0 Å for N, 0.1 Å for In and 0.8 Å for Al", "hse06_gap_eV": 2.51, "r2scan_rvv10_gap_without_spin_orbit_coupling_eV": 1.75, "spin_orbit_coupling_included": true, "bare_ionisation_energy_eV": 6.04, "bare_electron_affinity_eV": 3.53}, "film": {"formula": "SrAg5", "space_group": "P6/mmm", "lattice_lengths_A": [5.697, 5.697, 4.548], "face": "(11-21)", "cells_in_the_ending": 1, "outer_planes_before_relaxing": "SrAg₄, Ag at 1.2 Å, SrAg₄ at 2.4 Å", "on_the_relaxed_bare_face": "each element's outermost atom lies at a depth of 0.0 Å for Ag and 0.1 Å for Sr", "note": "The lattice lengths are the unstrained crystal's, and the bare levels the strained film's.", "bare_work_function_eV": 3.61}, "fit": "2 cells of SrAg₅(11-21) on 6 of AlInN₂(010), with [1-100] along [100], in 105.9 Å² and 252 atoms; the film is strained by +0.0% and +0.0% in the plane and +0.2% along its normal", "values": {"electron_barrier_eV": 0.99, "hole_barrier_eV": 1.53, "work_of_separation_J_per_m2": 1.91, "shortest_distance_across_A": 2.2, "interface_dipole_eV": -0.91}, "standard_errors": {}, "definitions": {"electron_barrier_eV": "The substrate's conduction edge less the Fermi level.", "hole_barrier_eV": "The Fermi level less the substrate's valence edge.", "work_of_separation_J_per_m2": "The energy to part the interface into two relaxed slabs, with the film still strained.", "shortest_distance_across_A": "The shortest distance between an atom of the substrate and one of the film.", "interface_dipole_eV": "How far joining raises the film's levels against the substrate's, from where a common vacuum level puts them."}, "search": ["the learned potential PET-MAD, with D3's dispersion, relaxed 32 placings of 2 pairs of endings, and has a work of separation of 1.89 J/m² for this one", "AlInN₂ ends, before relaxing and in one cell of its face, in InN, AlN at 1.0 Å, AlN at 2.7 Å", "SrAg₅ ends, before relaxing and in one cell of its face, in SrAg₄, Ag at 1.2 Å, SrAg₄ at 2.4 Å", "AlInN₂'s indices are on its ordered cell's axes, and its (010) is the (10-10) face of its parent wurtzite"], "other_endings": ["in the same DFT with SrAg₅ ending in Ag, SrAg₄ at 1.2 Å, Ag at 2.4 Å, which ranks 0.08 J/m² behind: electron barrier 1.01 eV, hole barrier 1.51 eV, dipole −0.83 eV and work of separation 1.82 J/m², with a bare work function of 3.70 eV for SrAg₅ and Ag–N nearest across (its joined cell's furthest atom, of Ag, moved 0.81 Å)"], "bonding": "shortest distance across 2.20 Å (Ag–N, the film's atom first); contacts within 1.17 times their covalent radii and 0.7 Å of both atoms' shortest: Ag–N 3.8 per nm² at 2.20–2.41 Å, Sr–N 2.8 per nm² at 2.41–2.92 Å, Ag–In 7.6 per nm² at 2.65–3.29 Å, Ag–Al 0.9 per nm² at 2.95 Å, Sr–Al 0.9 per nm² at 3.08 Å", "structure": {"cell_A": [[9.864, 0.0, 0.0], [0.0, 10.736, 0.0], [0.0, 0.0, 48.0]], "symbols": "In N Al N N Al N In In N Al N N Al N In In N Al N N Al N In In N Al N N Al N In In N Al N N Al N In In N Al N N Al N In In N Al N N Al N In In N Al N N Al N In In N Al N N Al N In In N Al N N Al N In In N Al N N Al N In In N Al N N Al N In In N Al N N Al N In In N Al N N Al N In In N Al N N Al N In In N Al N N Al N In In N Al N N Al N In In N Al N N Al N In In N Al N N Al N In In N Al N N Al N In In N Al N N Al N In In N Al N N Al N In In N Al N N Al N In In N Al N N Al N In Ag Sr Ag Ag Ag Ag Ag Sr Ag Ag Ag Ag Ag Sr Ag Ag Ag Ag Ag Sr Ag Ag Ag Ag Ag Sr Ag Ag Ag Ag Ag Sr Ag Ag Ag Ag Ag Sr Ag Ag Ag Ag Ag Sr Ag Ag Ag Ag Ag Sr Ag Ag Ag Ag Ag Sr Ag Ag Ag Ag", "substrate_atoms": 192, "positions_from_the_learned_potential_A": [[9.86, 5.17, 7.33], [9.86, 3.13, 7.18], [1.64, 2.66, 7.96], [1.64, 0.78, 8.2], [1.64, 3.48, 9.72], [1.64, 5.35, 9.94], [9.86, 0.51, 10.75], [9.86, 2.69, 10.82], [0.0, 5.36, 12.85], [0.0, 3.18, 12.93], [1.64, 2.67, 13.79], [1.64, 0.8, 13.94], [1.64, 3.48, 15.49], [1.64, 5.36, 15.64], [0.0, 0.5, 16.5], [0.0, 2.68, 16.58], [0.0, 5.36, 18.61], [0.0, 3.18, 18.69], [1.64, 2.67, 19.55], [1.64, 0.8, 19.71], [1.64, 3.48, 21.25], [1.64, 5.36, 21.4], [0.0, 0.5, 22.27], [0.0, 2.68, 22.35], [9.85, 5.37, 24.36], [9.86, 3.19, 24.45], [1.64, 2.67, 25.29], [1.66, 0.8, 25.41], [1.64, 3.46, 27.01], [1.64, 5.35, 27.15], [0.05, 0.51, 28.05], [9.84, 2.68, 28.09], [9.86, 10.54, 7.33], [9.86, 8.5, 7.18], [1.64, 8.03, 7.96], [1.64, 6.15, 8.2], [1.64, 8.84, 9.72], [1.64, 10.71, 9.94], [9.86, 5.88, 10.75], [9.86, 8.06, 10.82], [0.0, 10.73, 12.85], [0.0, 8.55, 12.93], [1.64, 8.04, 13.79], [1.64, 6.16, 13.94], [1.64, 8.85, 15.49], [1.64, 10.73, 15.64], [0.0, 5.87, 16.5], [0.0, 8.05, 16.58], [0.0, 10.73, 18.61], [0.0, 8.55, 18.69], [1.64, 8.04, 19.55], [1.64, 6.16, 19.71], [1.64, 8.85, 21.25], [1.64, 10.73, 21.4], [0.0, 5.87, 22.27], [0.0, 8.05, 22.35], [9.86, 10.73, 24.35], [9.86, 8.56, 24.44], [1.64, 8.03, 25.27], [1.64, 6.16, 25.44], [1.64, 8.86, 26.98], [1.65, 0.01, 27.1], [9.85, 5.87, 27.95], [0.0, 8.02, 28.05], [3.29, 5.17, 7.33], [3.29, 3.13, 7.18], [4.93, 2.66, 7.96], [4.93, 0.78, 8.2], [4.93, 3.48, 9.72], [4.93, 5.35, 9.94], [3.29, 0.51, 10.75], [3.29, 2.69, 10.82], [3.29, 5.36, 12.85], [3.29, 3.18, 12.93], [4.93, 2.67, 13.79], [4.93, 0.8, 13.94], [4.93, 3.48, 15.49], [4.93, 5.36, 15.64], [3.29, 0.5, 16.5], [3.29, 2.68, 16.58], [3.29, 5.36, 18.61], [3.29, 3.18, 18.69], [4.93, 2.67, 19.55], [4.93, 0.8, 19.71], [4.93, 3.48, 21.25], [4.93, 5.36, 21.4], [3.29, 0.5, 22.27], [3.29, 2.68, 22.35], [3.29, 5.37, 24.36], [3.3, 3.19, 24.46], [4.95, 2.67, 25.31], [4.93, 0.79, 25.47], [4.97, 3.48, 27.03], [4.96, 5.38, 27.16], [3.25, 0.48, 28.09], [3.29, 2.66, 28.06], [3.29, 10.54, 7.33], [3.29, 8.5, 7.18], [4.93, 8.03, 7.96], [4.93, 6.15, 8.2], [4.93, 8.84, 9.72], [4.93, 10.71, 9.94], [3.29, 5.88, 10.75], [3.29, 8.06, 10.82], [3.29, 10.73, 12.85], [3.29, 8.55, 12.93], [4.93, 8.04, 13.79], [4.93, 6.16, 13.94], [4.93, 8.85, 15.49], [4.93, 10.73, 15.64], [3.29, 5.87, 16.5], [3.29, 8.05, 16.58], [3.29, 10.73, 18.61], [3.29, 8.55, 18.69], [4.93, 8.04, 19.55], [4.93, 6.16, 19.71], [4.93, 8.85, 21.25], [4.93, 10.73, 21.4], [3.29, 5.87, 22.27], [3.29, 8.05, 22.35], [3.31, 10.73, 24.35], [3.3, 8.55, 24.45], [4.95, 8.04, 25.3], [4.93, 6.16, 25.45], [4.95, 8.85, 27.0], [4.94, 10.73, 27.19], [3.29, 5.86, 27.96], [3.28, 8.02, 28.01], [6.57, 5.17, 7.33], [6.58, 3.13, 7.18], [8.22, 2.66, 7.96], [8.22, 0.78, 8.2], [8.22, 3.48, 9.72], [8.22, 5.35, 9.94], [6.58, 0.51, 10.75], [6.58, 2.69, 10.82], [6.58, 5.36, 12.85], [6.58, 3.18, 12.93], [8.22, 2.67, 13.79], [8.22, 0.8, 13.94], [8.22, 3.48, 15.49], [8.22, 5.36, 15.64], [6.58, 0.5, 16.5], [6.58, 2.68, 16.58], [6.58, 5.36, 18.61], [6.58, 3.18, 18.69], [8.22, 2.67, 19.55], [8.22, 0.8, 19.71], [8.22, 3.48, 21.25], [8.22, 5.36, 21.4], [6.58, 0.5, 22.27], [6.58, 2.68, 22.35], [6.57, 5.36, 24.35], [6.58, 3.19, 24.44], [8.21, 2.68, 25.31], [8.23, 0.8, 25.45], [8.18, 3.48, 27.02], [8.18, 5.38, 27.17], [6.6, 0.49, 28.01], [6.57, 2.64, 28.24], [6.57, 10.54, 7.33], [6.58, 8.5, 7.18], [8.22, 8.03, 7.96], [8.22, 6.15, 8.2], [8.22, 8.84, 9.72], [8.22, 10.71, 9.94], [6.58, 5.88, 10.75], [6.58, 8.06, 10.82], [6.58, 10.73, 12.85], [6.58, 8.55, 12.93], [8.22, 8.04, 13.79], [8.22, 6.16, 13.94], [8.22, 8.85, 15.49], [8.22, 10.73, 15.64], [6.58, 5.87, 16.5], [6.58, 8.05, 16.58], [6.58, 10.73, 18.61], [6.58, 8.55, 18.69], [8.22, 8.04, 19.55], [8.22, 6.16, 19.71], [8.22, 8.85, 21.25], [8.22, 10.73, 21.4], [6.58, 5.87, 22.27], [6.58, 8.05, 22.35], [6.58, 0.0, 24.37], [6.58, 8.56, 24.43], [8.21, 8.04, 25.29], [8.21, 6.16, 25.44], [8.22, 8.86, 26.98], [8.26, 0.01, 27.16], [6.56, 5.93, 28.04], [6.6, 8.11, 28.17], [6.29, 3.97, 40.82], [6.3, 0.77, 39.89], [2.97, 0.66, 39.93], [9.62, 0.66, 39.93], [3.82, 8.72, 39.91], [8.76, 8.72, 39.92], [6.3, 8.02, 38.76], [6.3, 4.56, 37.54], [7.92, 9.94, 37.52], [4.67, 9.94, 37.52], [3.81, 1.87, 37.53], [8.79, 1.88, 37.53], [6.3, 1.16, 36.34], [6.3, 8.46, 35.14], [7.94, 3.09, 35.14], [4.65, 3.09, 35.14], [8.76, 0.41, 35.14], [3.83, 0.41, 35.14], [6.31, 4.98, 33.94], [6.32, 1.4, 32.85], [2.99, 1.62, 32.73], [9.63, 1.65, 32.75], [3.9, 9.74, 32.75], [8.67, 9.79, 32.69], [6.25, 8.81, 31.45], [1.33, 0.06, 30.16], [7.59, 0.01, 30.04], [4.58, 10.67, 30.1], [8.84, 8.11, 30.52], [3.64, 8.02, 30.63], [1.36, 9.34, 40.82], [1.36, 6.14, 39.89], [7.9, 6.03, 39.93], [4.68, 6.02, 39.93], [8.75, 3.35, 39.91], [3.83, 3.35, 39.92], [1.36, 2.65, 38.76], [1.37, 9.92, 37.54], [2.99, 4.57, 37.52], [9.61, 4.57, 37.52], [8.74, 7.24, 37.53], [3.85, 7.24, 37.53], [1.37, 6.53, 36.34], [1.37, 3.09, 35.14], [3.01, 8.46, 35.14], [9.59, 8.46, 35.14], [3.83, 5.78, 35.14], [8.76, 5.78, 35.14], [1.36, 10.39, 33.92], [1.35, 6.87, 32.72], [7.91, 7.04, 32.86], [4.7, 7.0, 32.89], [8.89, 4.41, 32.68], [3.72, 4.38, 32.71], [1.39, 3.41, 31.34], [6.35, 5.48, 30.41], [3.08, 5.25, 30.08], [9.72, 5.34, 30.08], [4.4, 2.73, 30.58], [8.35, 2.75, 30.52]], "relaxed_positions_A": [[9.86, 5.17, 7.33], [9.86, 3.13, 7.18], [1.64, 2.66, 7.96], [1.64, 0.78, 8.2], [1.64, 3.48, 9.72], [1.64, 5.35, 9.94], [9.86, 0.51, 10.75], [9.86, 2.69, 10.82], [0.0, 5.36, 12.85], [0.0, 3.18, 12.93], [1.64, 2.67, 13.79], [1.64, 0.8, 13.94], [1.64, 3.48, 15.49], [1.64, 5.36, 15.64], [0.0, 0.5, 16.5], [0.0, 2.68, 16.58], [0.0, 5.36, 18.61], [0.0, 3.18, 18.69], [1.64, 2.67, 19.55], [1.64, 0.8, 19.71], [1.64, 3.48, 21.25], [1.64, 5.36, 21.4], [0.0, 0.5, 22.27], [0.0, 2.68, 22.35], [9.86, 5.36, 24.37], [9.86, 3.18, 24.45], [1.65, 2.66, 25.29], [1.67, 0.79, 25.43], [1.64, 3.46, 27.0], [1.64, 5.34, 27.15], [0.06, 0.5, 28.04], [9.86, 2.68, 28.1], [9.86, 10.54, 7.33], [9.86, 8.5, 7.18], [1.64, 8.03, 7.96], [1.64, 6.15, 8.2], [1.64, 8.84, 9.72], [1.64, 10.71, 9.94], [9.86, 5.88, 10.75], [9.86, 8.06, 10.82], [0.0, 10.73, 12.85], [0.0, 8.55, 12.93], [1.64, 8.04, 13.79], [1.64, 6.16, 13.94], [1.64, 8.85, 15.49], [1.64, 10.73, 15.64], [0.0, 5.87, 16.5], [0.0, 8.05, 16.58], [0.0, 10.73, 18.61], [0.0, 8.55, 18.69], [1.64, 8.04, 19.55], [1.64, 6.16, 19.71], [1.64, 8.85, 21.25], [1.64, 10.73, 21.4], [0.0, 5.87, 22.27], [0.0, 8.05, 22.35], [9.87, 10.73, 24.36], [9.87, 8.55, 24.45], [1.65, 8.03, 25.29], [1.65, 6.15, 25.45], [1.65, 8.85, 27.0], [1.66, -0.0, 27.11], [9.86, 5.86, 27.95], [0.01, 8.0, 28.08], [3.29, 5.17, 7.33], [3.29, 3.13, 7.18], [4.93, 2.66, 7.96], [4.93, 0.78, 8.2], [4.93, 3.48, 9.72], [4.93, 5.35, 9.94], [3.29, 0.51, 10.75], [3.29, 2.69, 10.82], [3.29, 5.36, 12.85], [3.29, 3.18, 12.93], [4.93, 2.67, 13.79], [4.93, 0.8, 13.94], [4.93, 3.48, 15.49], [4.93, 5.36, 15.64], [3.29, 0.5, 16.5], [3.29, 2.68, 16.58], [3.29, 5.36, 18.61], [3.29, 3.18, 18.69], [4.93, 2.67, 19.55], [4.93, 0.8, 19.71], [4.93, 3.48, 21.25], [4.93, 5.36, 21.4], [3.29, 0.5, 22.27], [3.29, 2.68, 22.35], [3.3, 5.36, 24.37], [3.31, 3.18, 24.46], [4.96, 2.66, 25.32], [4.94, 0.79, 25.49], [4.98, 3.47, 27.03], [4.97, 5.36, 27.17], [3.28, 0.47, 28.09], [3.3, 2.65, 28.05], [3.29, 10.54, 7.33], [3.29, 8.5, 7.18], [4.93, 8.03, 7.96], [4.93, 6.15, 8.2], [4.93, 8.84, 9.72], [4.93, 10.71, 9.94], [3.29, 5.88, 10.75], [3.29, 8.06, 10.82], [3.29, 10.73, 12.85], [3.29, 8.55, 12.93], [4.93, 8.04, 13.79], [4.93, 6.16, 13.94], [4.93, 8.85, 15.49], [4.93, 10.73, 15.64], [3.29, 5.87, 16.5], [3.29, 8.05, 16.58], [3.29, 10.73, 18.61], [3.29, 8.55, 18.69], [4.93, 8.04, 19.55], [4.93, 6.16, 19.71], [4.93, 8.85, 21.25], [4.93, 10.73, 21.4], [3.29, 5.87, 22.27], [3.29, 8.05, 22.35], [3.32, 10.72, 24.36], [3.3, 8.55, 24.46], [4.96, 8.03, 25.31], [4.94, 6.15, 25.45], [4.97, 8.84, 27.02], [4.95, 10.72, 27.2], [3.3, 5.85, 27.95], [3.3, 8.0, 28.02], [6.57, 5.17, 7.33], [6.58, 3.13, 7.18], [8.22, 2.66, 7.96], [8.22, 0.78, 8.2], [8.22, 3.48, 9.72], [8.22, 5.35, 9.94], [6.58, 0.51, 10.75], [6.58, 2.69, 10.82], [6.58, 5.36, 12.85], [6.58, 3.18, 12.93], [8.22, 2.67, 13.79], [8.22, 0.8, 13.94], [8.22, 3.48, 15.49], [8.22, 5.36, 15.64], [6.58, 0.5, 16.5], [6.58, 2.68, 16.58], [6.58, 5.36, 18.61], [6.58, 3.18, 18.69], [8.22, 2.67, 19.55], [8.22, 0.8, 19.71], [8.22, 3.48, 21.25], [8.22, 5.36, 21.4], [6.58, 0.5, 22.27], [6.58, 2.68, 22.35], [6.58, 5.36, 24.36], [6.59, 3.18, 24.45], [8.22, 2.66, 25.32], [8.24, 0.79, 25.47], [8.19, 3.47, 27.03], [8.18, 5.37, 27.18], [6.61, 0.5, 28.02], [6.58, 2.65, 28.25], [6.57, 10.54, 7.33], [6.58, 8.5, 7.18], [8.22, 8.03, 7.96], [8.22, 6.15, 8.2], [8.22, 8.84, 9.72], [8.22, 10.71, 9.94], [6.58, 5.88, 10.75], [6.58, 8.06, 10.82], [6.58, 10.73, 12.85], [6.58, 8.55, 12.93], [8.22, 8.04, 13.79], [8.22, 6.16, 13.94], [8.22, 8.85, 15.49], [8.22, 10.73, 15.64], [6.58, 5.87, 16.5], [6.58, 8.05, 16.58], [6.58, 10.73, 18.61], [6.58, 8.55, 18.69], [8.22, 8.04, 19.55], [8.22, 6.16, 19.71], [8.22, 8.85, 21.25], [8.22, 10.73, 21.4], [6.58, 5.87, 22.27], [6.58, 8.05, 22.35], [6.59, -0.0, 24.38], [6.59, 8.56, 24.44], [8.22, 8.03, 25.31], [8.22, 6.15, 25.46], [8.23, 8.85, 27.0], [8.27, -0.0, 27.18], [6.57, 5.9, 28.06], [6.62, 8.1, 28.21], [6.25, 4.03, 40.82], [6.26, 0.83, 39.89], [2.93, 0.72, 39.93], [9.58, 0.72, 39.92], [3.78, 8.78, 39.91], [8.72, 8.78, 39.92], [6.26, 8.08, 38.76], [6.26, 4.62, 37.53], [7.88, 10.0, 37.52], [4.63, 10.0, 37.52], [3.77, 1.94, 37.53], [8.75, 1.94, 37.53], [6.26, 1.22, 36.34], [6.26, 8.52, 35.14], [7.9, 3.16, 35.14], [4.61, 3.16, 35.14], [8.72, 0.47, 35.14], [3.79, 0.47, 35.14], [6.27, 5.04, 33.97], [6.28, 1.49, 32.8], [2.92, 1.67, 32.74], [9.62, 1.69, 32.74], [3.87, 9.79, 32.76], [8.64, 9.83, 32.68], [6.19, 8.83, 31.37], [1.28, 0.07, 30.17], [7.53, 0.09, 30.08], [4.5, 10.75, 30.12], [8.75, 8.16, 30.51], [3.6, 8.08, 30.65], [1.32, 9.4, 40.82], [1.32, 6.2, 39.89], [7.86, 6.09, 39.93], [4.64, 6.09, 39.92], [8.71, 3.41, 39.91], [3.79, 3.41, 39.92], [1.32, 2.71, 38.76], [1.33, 9.99, 37.53], [2.95, 4.63, 37.52], [9.57, 4.63, 37.52], [8.7, 7.31, 37.53], [3.81, 7.31, 37.53], [1.32, 6.59, 36.34], [1.32, 3.16, 35.14], [2.97, 8.53, 35.14], [9.55, 8.52, 35.14], [3.79, 5.84, 35.14], [8.72, 5.84, 35.14], [1.32, 10.44, 33.95], [1.3, 6.96, 32.67], [7.85, 7.09, 32.85], [4.68, 7.05, 32.89], [8.84, 4.44, 32.69], [3.68, 4.43, 32.72], [1.36, 3.43, 31.27], [6.3, 5.49, 30.42], [3.04, 5.33, 30.08], [9.67, 5.4, 30.09], [4.27, 2.79, 30.59], [8.4, 2.79, 30.52]], "largest_force_eV_per_A": 0.034}, "run_times": ["structure search with the learned potential PET-MAD and D3 (252 atoms): 837 s on 16 vCPUs (AMD EPYC).", "r²SCAN+rVV10 potentials and edges of a bulk crystal in our DFT code (8 atoms): 5 s on 16 vCPUs (AMD EPYC).", "HSE06 band edges of a bulk crystal in our DFT code (8 atoms): 9 s on 16 vCPUs (AMD EPYC).", "r²SCAN+rVV10 relaxation of a slab in our DFT code, 5 runs (60 to 252 atoms): 50 to 898 s each on 16 vCPUs (AMD EPYC, Intel Xeon).", "r²SCAN+rVV10 single point of a slab in our DFT code, 2 runs (252 atoms): 376 to 741 s each on 60 vCPUs (AMD EPYC, Intel Xeon).", "r²SCAN+rVV10 single point of a slab in our DFT code, 3 runs (60 to 192 atoms): 89 to 296 s each on 16 vCPUs (AMD EPYC, Intel Xeon)."]}